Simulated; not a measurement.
{"formula": "La3Ga5", "space_group": "Cmcm", "property": "plasma frequency and Fermi velocity", "method": {"name": "r²SCAN", "program": "The DFT code and BoltzTraP2 26.3.1", "known_error": "In our tests on 28 metals, its plasma frequencies missed the measured ones by 13% in the median and were mostly too high, most of all in the magnets Fe and FeSn, at 1.7 and 2.6 times the measured."}, "notes": ["BoltzTraP2 interpolated the bands from 1623 irreducible k-points. The sums over the Fermi surface are at 300 K, without spin–orbit coupling. The plasma frequency is Drude's, unscreened. All electrons are taken to have one mean free path λ, which isn't calculated. Correlations that make electrons heavier are left out."], "caution": "The crystal's structure or ground state is in some doubt; see the notes after the results.", "values": {"plasma_frequency_eV": 2.0, "rms_fermi_velocity_1e5_m_per_s": 2.65, "resistivity_times_mean_free_path_1e-16_ohm_m2": 35.2, "lowest_plasma_frequency_eV": 1.61, "highest_plasma_frequency_eV": 2.21, "resistivity_times_mean_free_path_along_best_axis_1e-16_ohm_m2": 29.9, "resistivity_times_mean_free_path_along_worst_axis_1e-16_ohm_m2": 52.9}, "structure": {"cell": {"a": 10.162, "b": 8.222, "c": 9.547}, "sites": [["La", "4c", 0, 0.1499, 0.25], ["La", "8e", 0.2926, 0, 0], ["Ga", "4c", 0, 0.5351, 0.25], ["Ga", "8f", 0, 0.205, 0.5819], ["Ga", "8g", 0.2005, 0.7663, 0.25]], "relaxed_in": "r²SCAN", "starting_structure": "a guess, made by putting other elements into another crystal's structure, and relaxing or resizing it with learned potentials"}, "ground_state": {"method": "r²SCAN", "program": "dft", "energy_above_hull_meV_per_atom": 57, "magnetic_order": "none"}, "notes_on_the_results": {"notes": ["The plasma frequency is 2.21 eV along b, 2.13 along c and 1.61 along a, with a root mean square of 2.00. On their own k-mesh, these sums have 0.55 states per eV and atom at the Fermi level.", "The resistivity times λ is 29.9 × 10⁻¹⁶ Ω m² along b, 30.4 along c and 52.9 along a, with a harmonic mean of 35.2.", "The remaining notes are on the crystal's structure and ground state.", "Learned potentials relaxed some other structures of this formula and put them higher, and DFT didn't calculate them, so one may still be lower."]}, "run_times": {"this_property": ["r²SCAN single point with band energies, 9 runs (16 atoms, 128 k-points): from 15 s (bands at 42 k-points) to 1.9 min (bands at 1,623 k-points) on 16 vCPUs (AMD EPYC), summing to 7.5 min.", "BoltzTraP2, band interpolation and Boltzmann transport, 5 runs (16 atoms, 8 bands): from 3 s (42 irreducible k-points) to 17 s (1,623 irreducible k-points) on 4 vCPUs (AMD EPYC), summing to 33 s.", "Together these used 2.0 vCPU-hours."]}}